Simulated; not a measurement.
{"material": "I4/mcm TiSb₂(101) on C2/c Y₂SiO₅(20-1)", "family": "metals on semiconductors and insulators", "design": {"substrate": "Y2SiO5", "film": "TiSb2", "fit": 1}, "method": "One abrupt interface between two stoichiometric slabs in vacuum, at 0 K, with the film strained to the substrate. Indices are on the axes of each space group's standard setting. Each crystal was relaxed beforehand in r²SCAN+rVV10 in VASP. The learned potential PET-MAD ranked its faces and endings, and with D3 chose the arrangement, and but for magnetic metals and some other magnets set the film's thinning and inner displacements and each slab's far face, which DFT holds as they are. r²SCAN+rVV10 in our DFT code (PAW, 480 eV, dipole correction) relaxed up to 6 Å on each side of the interface, and the same atoms of each slab alone, for up to three pairs of endings. The values are those of the pair with the highest work of separation less the cost of its two cuts, which is the potential's less what the bare slabs gain in DFT. Band edges are those of the unstrained bulk crystals in HSE06, plus any spin–orbit shift from r²SCAN in VASP, lined up by the atoms' potentials in each slab's middle, and followed to the interface along any field there.", "check_against_measurements": {"summary": "The barriers were compared with published measurements on 249 pairs, whatever face was measured and with a pair's two barriers related by its measured gap, and were 0.45 eV off for electrons and 0.53 for holes (root mean square), with the largest misses on wide gaps. Their differences between two substrates under one metal beat predicting none, though for electrons only narrowly without the gaps of over 5 eV, but those between two metals on one substrate didn't: they were 0.44 eV off against 0.38, though 70% of those measured at 0.2 eV or more had the right sign. The works were compared with those of 62 pairs, mostly from liquid drops on ceramics or glass and then raised by 28% (the median by which the solid metals' calculated surface energies exceed their liquids' measured surface tensions), and were 0.76 J/m² too high on average, most of all on nitrides, SiC and diamond, and their differences were worse than predicting none (1.04 against 0.54 J/m²). The dipole is unchecked. Where two metals' barriers were calculated to differ by 0.65 eV or more, the measured difference was typically a third of that, so a ranking of metals is the calculation's, and may not hold in real contacts. The 25 electron barriers that were calculated at 0.6 eV or less, with 1.5 eV or more for holes, were 0.5 eV too low on average. About a fifth of the library was added after this comparison: most of its magnets, ordered alloys and semimetals, every crystal of over 24 atoms, and those with Pr, Nd or a noble gas. Eleven electron barriers with those metals, seven of them Cr's, were then 0.77 eV off, or 0.43 without Cr on BN, which was 2.2 eV too low. Three more were stopped unfinished.", "properties": {"electron barrier": {"bar": "missed, with an error in a change of substrate of 0.63 eV, against a bar of 0.40 and 1.31 for predicting no change", "least_change_taken_as_resolved": "0.65 eV"}, "hole barrier": {"bar": "missed, with an error in a change of substrate of 0.80 eV, against a bar of 0.40 and 1.71 for predicting no change", "least_change_taken_as_resolved": "0.8 eV"}}, "failed": {"a barrier's change between two metals on one substrate": "an error of 0.44 eV, against a bar of 0.40 and 0.38 for predicting no change", "work of separation": "an error in a change of 1.04 J/m², against a bar of 0.45 and 0.54 for predicting no change"}}, "known_limit": "Against measurements of liquid metals on crystals with a gap, this method's works of separation did worse than predicting no change. They are those of ideal, clean faces, and can be many times the measured ones, above all on diamond, SiC and nitrides. Our DFT code often warns that a k-mesh, which is shifted off Γ, lacks the crystal's symmetry. For 107 bulk crystals with that warning, the HSE06 gaps were within 0.1 eV of VASP's. Its effect on the slabs is untested.", "warnings": ["Only those faces of Y₂SiO₅ that have small cells were tried, so it may have one of lower energy.", "Nothing tests how far the two crystals would react in time, or whether this interface could be grown. Other faces, endings or oxygen contents can give very different values."], "caution": "Some of these results are doubtful; see the notes after them.", "substrate": {"formula": "Y2SiO5", "space_group": "C2/c", "lattice_lengths_A": [14.412, 6.704, 10.377], "face": "(20-1)", "cells_in_the_ending": 1, "outer_planes_before_relaxing": "O, YO at 1.0 Å, YSiO₂ at 1.5 Å, O at 1.6 Å", "on_the_relaxed_bare_face": "each element's outermost atom lies at a depth of 0.0 Å for O, 0.9 Å for Y and 1.1 Å for Si", "hse06_gap_eV": 6.56, "r2scan_rvv10_gap_without_spin_orbit_coupling_eV": 5.42, "spin_orbit_coupling_included": true, "bare_ionisation_energy_eV": 7.45, "bare_electron_affinity_eV": 0.89}, "film": {"formula": "TiSb2", "space_group": "I4/mcm", "lattice_lengths_A": [6.677, 6.677, 5.785], "face": "(101)", "cells_in_the_ending": 1, "outer_planes_before_relaxing": "Sb, Ti at 0.4 Å, Sb at 0.9 Å, Sb at 2.2 Å", "on_the_relaxed_bare_face": "each element's outermost atom lies at a depth of 0.0 Å for Sb and 0.5 Å for Ti", "note": "The lattice lengths are the unstrained crystal's, and the bare levels the strained film's.", "bare_work_function_eV": 4.28}, "fit": "4 cells of TiSb₂(101) on 2 of Y₂SiO₅(20-1), with [010] along [010], in 119.8 Å² and 264 atoms; the film is strained by +1.2% and +0.4% in the plane and −0.5% along its normal", "values": {"electron_barrier_eV": 2.48, "hole_barrier_eV": 4.08, "work_of_separation_J_per_m2": 1.08, "shortest_distance_across_A": 1.86, "interface_dipole_eV": 0.91}, "standard_errors": {}, "definitions": {"electron_barrier_eV": "The substrate's conduction edge less the Fermi level.", "hole_barrier_eV": "The Fermi level less the substrate's valence edge.", "work_of_separation_J_per_m2": "The energy to part the interface into two relaxed slabs, with the film still strained.", "shortest_distance_across_A": "The shortest distance between an atom of the substrate and one of the film.", "interface_dipole_eV": "How far joining raises the film's levels against the substrate's, from where a common vacuum level puts them."}, "search": ["the learned potential PET-MAD, with D3's dispersion, relaxed 32 placings, and has a work of separation of 1.22 J/m² for this one", "Y₂SiO₅ ends, before relaxing and in one cell of its face, in O, YO at 1.0 Å, YSiO₂ at 1.5 Å, O at 1.6 Å", "TiSb₂ ends, before relaxing and in one cell of its face, in Sb, Ti at 0.4 Å, Sb at 0.9 Å, Sb at 2.2 Å"], "other_endings": [], "bonding": "shortest distance across 1.86 Å (Ti–O, the film's atom first); contacts within 1.17 times their covalent radii and 0.7 Å of both atoms' shortest: Ti–O 2.5 per nm² at 1.86–1.99 Å, Sb–Y 5.0 per nm² at 3.16–3.65 Å, Ti–Y 0.8 per nm² at 3.41 Å", "structure": {"cell_A": [[6.704, 0.0, 0.0], [0.0, 17.875, 0.0], [0.0, 0.0, 48.0]], "symbols": "O O Y O Si Y O O O O Y Si O Y O O O O Y O Si Y O O O O Y Si O Y O O O O Y O Si Y O O O O Y Si O Y O O O O Y O Si Y O O O O Y Si O Y O O O O Y O Si Y O O O O Y Si O Y O O O O Y O Si Y O O O O Y Si O Y O O O O Y O Si Y O O O O Y Si O Y O O O O Y O Si Y O O O O Y Si O Y O O O O Y O Si Y O O O O Y Si O Y O O O O Y O Si Y O O O O Y Si O Y O O O O Y O Si Y O O O O Y Si O Y O O O O Y O Si Y O O O O Y Si O Y O O Sb Ti Sb Sb Ti Sb Sb Ti Sb Sb Ti Sb Sb Ti Sb Sb Ti Sb Sb Ti Sb Sb Ti Sb Sb Ti Sb Sb Ti Sb Sb Ti Sb Sb Ti Sb Sb Ti Sb Sb Ti Sb Sb Ti Sb Sb Ti Sb Sb Ti Sb Sb Ti Sb Sb Ti Sb Sb Ti Sb Sb Ti Sb Sb Ti Sb Sb Ti Sb Sb Ti Sb", "substrate_atoms": 192, "positions_from_the_learned_potential_A": [[3.13, 0.92, 7.09], [0.35, 5.81, 7.64], [4.96, 5.24, 8.03], [4.93, 7.51, 8.04], [2.76, 1.95, 8.24], [0.36, 7.99, 8.22], [2.53, 8.72, 8.46], [3.58, 3.39, 8.12], [3.18, 6.13, 9.06], [3.43, 1.19, 9.57], [5.62, 1.94, 9.11], [3.66, 7.71, 9.04], [1.22, 2.35, 8.71], [1.45, 4.76, 9.19], [5.94, 4.15, 9.58], [0.81, 6.86, 10.19], [4.19, 8.21, 10.48], [6.09, 1.83, 11.14], [1.71, 1.26, 11.28], [1.45, 3.86, 11.47], [0.59, 7.22, 11.75], [5.89, 4.04, 11.81], [3.84, 4.97, 11.91], [6.63, 8.68, 12.02], [3.36, 2.42, 12.37], [6.27, 6.15, 12.4], [4.2, 7.12, 12.49], [2.74, 3.92, 12.5], [1.94, 7.29, 12.7], [5.06, 0.92, 12.89], [0.65, 0.38, 13.1], [5.72, 2.97, 13.76], [2.37, 4.36, 14.01], [4.0, 6.96, 14.67], [1.71, 6.41, 14.88], [5.29, 0.04, 15.07], [6.09, 3.41, 15.27], [0.85, 0.22, 15.28], [2.91, 1.18, 15.37], [0.01, 4.91, 15.4], [6.7, 7.56, 15.91], [0.44, 2.36, 15.94], [2.5, 3.32, 16.03], [3.96, 0.13, 16.04], [4.77, 3.5, 16.24], [4.99, 6.06, 16.43], [2.7, 5.52, 16.64], [4.33, 8.11, 17.3], [4.33, 0.57, 17.55], [2.7, 3.16, 18.21], [4.99, 2.62, 18.42], [4.77, 5.18, 18.61], [3.96, 8.55, 18.81], [2.5, 5.36, 18.82], [0.44, 6.33, 18.91], [6.7, 1.12, 18.94], [0.01, 3.77, 19.45], [2.91, 7.5, 19.48], [0.85, 8.47, 19.57], [6.09, 5.27, 19.58], [5.29, 8.64, 19.78], [1.71, 2.27, 19.97], [4.0, 1.73, 20.18], [2.37, 4.32, 20.84], [5.72, 5.71, 21.09], [0.65, 8.31, 21.75], [5.06, 7.76, 21.96], [1.94, 1.39, 22.15], [2.72, 4.74, 22.35], [4.22, 1.56, 22.33], [6.28, 2.6, 22.4], [3.35, 6.25, 22.49], [3.42, 8.87, 23.15], [3.78, 3.7, 23.02], [5.83, 4.68, 23.08], [0.58, 1.5, 23.04], [1.39, 4.84, 23.32], [1.63, 7.41, 23.48], [6.01, 6.89, 23.75], [4.24, 0.46, 24.3], [0.86, 1.84, 24.59], [5.96, 4.59, 25.33], [1.56, 3.89, 25.54], [1.41, 6.55, 25.61], [3.81, 0.92, 25.78], [5.84, 6.75, 25.88], [3.77, 7.64, 26.34], [3.26, 2.45, 25.85], [3.21, 5.09, 26.67], [6.26, 8.88, 26.47], [0.6, 0.77, 26.56], [2.59, 6.59, 26.74], [5.14, 1.06, 26.69], [5.05, 3.39, 26.87], [0.47, 2.88, 27.09], [1.81, 7.09, 28.08], [6.48, 9.86, 7.09], [3.7, 14.74, 7.64], [1.61, 14.17, 8.03], [1.58, 16.45, 8.04], [6.11, 10.89, 8.24], [3.71, 16.93, 8.22], [5.88, 17.66, 8.46], [0.23, 12.32, 8.12], [6.53, 15.07, 9.06], [0.08, 10.12, 9.57], [2.27, 10.87, 9.11], [0.31, 16.64, 9.04], [4.58, 11.28, 8.71], [4.8, 13.7, 9.19], [2.59, 13.08, 9.58], [4.16, 15.8, 10.19], [0.84, 17.15, 10.48], [2.74, 10.77, 11.14], [5.07, 10.2, 11.28], [4.8, 12.8, 11.47], [3.94, 16.16, 11.75], [2.54, 12.97, 11.81], [0.49, 13.9, 11.91], [3.28, 17.62, 12.02], [0.01, 11.36, 12.37], [2.91, 15.09, 12.4], [0.85, 16.05, 12.49], [6.09, 12.86, 12.5], [5.29, 16.23, 12.7], [1.71, 9.86, 12.89], [4.0, 9.31, 13.1], [2.37, 11.91, 13.76], [5.72, 13.3, 14.01], [0.65, 15.89, 14.67], [5.06, 15.35, 14.88], [1.94, 8.98, 15.07], [2.74, 12.34, 15.27], [4.2, 9.15, 15.28], [6.27, 10.12, 15.37], [3.36, 13.85, 15.4], [3.34, 16.5, 15.91], [3.79, 11.29, 15.94], [5.86, 12.26, 16.03], [0.61, 9.07, 16.04], [1.41, 12.44, 16.24], [1.64, 15.0, 16.43], [6.06, 14.46, 16.64], [0.98, 17.05, 17.3], [0.98, 9.51, 17.55], [6.06, 12.1, 18.21], [1.64, 11.56, 18.42], [1.41, 14.12, 18.61], [0.61, 17.49, 18.81], [5.86, 14.3, 18.82], [3.79, 15.26, 18.91], [3.34, 10.05, 18.94], [3.36, 12.71, 19.45], [6.27, 16.44, 19.48], [4.2, 17.4, 19.57], [2.74, 14.21, 19.58], [1.94, 17.58, 19.78], [5.06, 11.21, 19.97], [0.65, 10.66, 20.18], [5.72, 13.26, 20.84], [2.37, 14.65, 21.09], [4.0, 17.24, 21.75], [1.71, 16.7, 21.96], [5.29, 10.33, 22.15], [6.16, 13.71, 22.33], [0.85, 10.53, 22.33], [2.96, 11.41, 22.55], [0.01, 15.22, 22.41], [6.6, 0.05, 22.75], [0.55, 12.69, 22.96], [2.64, 13.57, 23.06], [4.03, 10.38, 23.22], [4.9, 13.75, 23.41], [5.09, 16.39, 23.5], [2.77, 15.73, 23.72], [0.86, 9.47, 24.28], [4.41, 10.85, 24.73], [2.82, 13.41, 25.38], [5.04, 12.95, 25.61], [4.72, 15.38, 26.04], [0.6, 9.93, 25.8], [2.42, 15.64, 25.79], [0.21, 16.54, 25.21], [6.65, 11.43, 26.05], [0.29, 14.18, 26.4], [2.69, 17.76, 26.34], [4.21, 9.8, 26.75], [6.27, 15.66, 26.43], [2.05, 10.17, 26.5], [1.74, 12.41, 26.97], [4.03, 11.96, 27.52], [0.22, 16.49, 27.68], [2.82, 10.11, 40.91], [0.66, 8.14, 40.44], [6.16, 10.81, 40.29], [1.53, 12.59, 39.02], [0.58, 15.3, 38.34], [1.64, 9.05, 37.95], [6.28, 10.59, 36.65], [0.6, 13.32, 36.25], [2.92, 11.59, 35.8], [1.62, 8.68, 34.49], [0.59, 11.42, 33.98], [1.6, 14.15, 33.63], [2.94, 11.19, 32.24], [0.63, 9.39, 31.91], [6.35, 12.09, 31.12], [1.7, 13.86, 29.94], [0.77, 7.41, 29.58], [1.67, 10.33, 29.54], [6.17, 14.58, 40.91], [4.01, 12.61, 40.44], [2.81, 15.28, 40.29], [4.88, 17.06, 39.02], [3.93, 1.89, 38.34], [4.99, 13.52, 37.95], [2.93, 15.06, 36.65], [3.95, 17.79, 36.25], [6.27, 16.06, 35.8], [4.97, 13.15, 34.49], [3.94, 15.88, 34.01], [4.99, 0.73, 33.7], [6.25, 15.66, 32.27], [3.92, 13.88, 31.92], [2.98, 16.61, 31.18], [5.08, 0.59, 30.1], [4.01, 12.08, 29.46], [4.87, 14.82, 29.49], [2.82, 1.17, 40.91], [0.66, 17.08, 40.44], [6.16, 1.88, 40.29], [1.53, 3.66, 39.02], [0.58, 6.36, 38.34], [1.64, 0.11, 37.95], [6.28, 1.65, 36.65], [0.6, 4.38, 36.25], [2.92, 2.65, 35.8], [1.62, 17.62, 34.49], [0.61, 2.47, 34.1], [1.65, 5.22, 33.67], [2.94, 2.3, 32.48], [0.6, 0.53, 31.99], [6.36, 3.24, 31.51], [1.7, 4.78, 30.19], [0.47, 16.67, 29.62], [1.78, 1.34, 29.55], [6.17, 5.64, 40.91], [4.01, 3.67, 40.44], [2.81, 6.34, 40.29], [4.88, 8.12, 39.02], [3.93, 10.83, 38.34], [4.99, 4.58, 37.95], [2.93, 6.12, 36.65], [3.95, 8.85, 36.25], [6.27, 7.12, 35.8], [4.97, 4.21, 34.49], [3.97, 6.97, 34.04], [4.99, 9.67, 33.62], [6.32, 6.74, 32.31], [4.02, 5.01, 31.96], [3.03, 7.67, 31.33], [5.09, 9.24, 29.96], [3.91, 3.16, 30.03], [5.21, 5.57, 29.3]], "relaxed_positions_A": [[3.13, 0.92, 7.09], [0.35, 5.81, 7.64], [4.96, 5.24, 8.03], [4.93, 7.51, 8.04], [2.76, 1.95, 8.24], [0.36, 7.99, 8.22], [2.53, 8.72, 8.46], [3.58, 3.39, 8.12], [3.18, 6.13, 9.06], [3.43, 1.19, 9.57], [5.62, 1.94, 9.11], [3.66, 7.71, 9.04], [1.22, 2.35, 8.71], [1.45, 4.76, 9.19], [5.94, 4.15, 9.58], [0.81, 6.86, 10.19], [4.19, 8.21, 10.48], [6.09, 1.83, 11.14], [1.71, 1.26, 11.28], [1.45, 3.86, 11.47], [0.59, 7.22, 11.75], [5.89, 4.04, 11.81], [3.84, 4.97, 11.91], [6.63, 8.68, 12.02], [3.36, 2.42, 12.37], [6.27, 6.15, 12.4], [4.2, 7.12, 12.49], [2.74, 3.92, 12.5], [1.94, 7.29, 12.7], [5.06, 0.92, 12.89], [0.65, 0.38, 13.1], [5.72, 2.97, 13.76], [2.37, 4.36, 14.01], [4.0, 6.96, 14.67], [1.71, 6.41, 14.88], [5.29, 0.04, 15.07], [6.09, 3.41, 15.27], [0.85, 0.22, 15.28], [2.91, 1.18, 15.37], [0.01, 4.91, 15.4], [6.7, 7.56, 15.91], [0.44, 2.36, 15.94], [2.5, 3.32, 16.03], [3.96, 0.13, 16.04], [4.77, 3.5, 16.24], [4.99, 6.06, 16.43], [2.7, 5.52, 16.64], [4.33, 8.11, 17.3], [4.33, 0.57, 17.55], [2.7, 3.16, 18.21], [4.99, 2.62, 18.42], [4.77, 5.18, 18.61], [3.96, 8.55, 18.81], [2.5, 5.36, 18.82], [0.44, 6.33, 18.91], [6.7, 1.12, 18.94], [0.01, 3.77, 19.45], [2.91, 7.5, 19.48], [0.85, 8.47, 19.57], [6.09, 5.27, 19.58], [5.29, 8.64, 19.78], [1.71, 2.27, 19.97], [4.0, 1.73, 20.18], [2.37, 4.32, 20.84], [5.72, 5.71, 21.09], [0.65, 8.31, 21.75], [5.06, 7.76, 21.96], [1.94, 1.39, 22.15], [2.72, 4.75, 22.36], [4.22, 1.55, 22.34], [6.27, 2.6, 22.37], [3.35, 6.26, 22.49], [3.41, 8.89, 23.13], [3.79, 3.7, 23.01], [5.82, 4.68, 23.09], [0.57, 1.5, 23.03], [1.39, 4.85, 23.31], [1.62, 7.41, 23.5], [6.0, 6.89, 23.74], [4.25, 0.46, 24.31], [0.83, 1.85, 24.57], [5.95, 4.6, 25.31], [1.55, 3.9, 25.53], [1.36, 6.57, 25.62], [3.8, 0.92, 25.79], [5.8, 6.76, 25.88], [3.73, 7.66, 26.33], [3.24, 2.45, 25.83], [3.17, 5.1, 26.66], [6.23, 8.89, 26.44], [0.58, 0.78, 26.56], [2.55, 6.61, 26.76], [5.12, 1.06, 26.71], [5.04, 3.4, 26.85], [0.45, 2.9, 27.08], [1.77, 7.12, 28.1], [6.48, 9.86, 7.09], [3.7, 14.74, 7.64], [1.61, 14.17, 8.03], [1.58, 16.45, 8.04], [6.11, 10.89, 8.24], [3.71, 16.93, 8.22], [5.88, 17.66, 8.46], [0.23, 12.32, 8.12], [6.53, 15.07, 9.06], [0.08, 10.12, 9.57], [2.27, 10.87, 9.11], [0.31, 16.64, 9.04], [4.58, 11.28, 8.71], [4.8, 13.7, 9.19], [2.59, 13.08, 9.58], [4.16, 15.8, 10.19], [0.84, 17.15, 10.48], [2.74, 10.77, 11.14], [5.07, 10.2, 11.28], [4.8, 12.8, 11.47], [3.94, 16.16, 11.75], [2.54, 12.97, 11.81], [0.49, 13.9, 11.91], [3.28, 17.62, 12.02], [0.01, 11.36, 12.37], [2.91, 15.09, 12.4], [0.85, 16.05, 12.49], [6.09, 12.86, 12.5], [5.29, 16.23, 12.7], [1.71, 9.86, 12.89], [4.0, 9.31, 13.1], [2.37, 11.91, 13.76], [5.72, 13.3, 14.01], [0.65, 15.89, 14.67], [5.06, 15.35, 14.88], [1.94, 8.98, 15.07], [2.74, 12.34, 15.27], [4.2, 9.15, 15.28], [6.27, 10.12, 15.37], [3.36, 13.85, 15.4], [3.34, 16.5, 15.91], [3.79, 11.29, 15.94], [5.86, 12.26, 16.03], [0.61, 9.07, 16.04], [1.41, 12.44, 16.24], [1.64, 15.0, 16.43], [6.06, 14.46, 16.64], [0.98, 17.05, 17.3], [0.98, 9.51, 17.55], [6.06, 12.1, 18.21], [1.64, 11.56, 18.42], [1.41, 14.12, 18.61], [0.61, 17.49, 18.81], [5.86, 14.3, 18.82], [3.79, 15.26, 18.91], [3.34, 10.05, 18.94], [3.36, 12.71, 19.45], [6.27, 16.44, 19.48], [4.2, 17.4, 19.57], [2.74, 14.21, 19.58], [1.94, 17.58, 19.78], [5.06, 11.21, 19.97], [0.65, 10.66, 20.18], [5.72, 13.26, 20.84], [2.37, 14.65, 21.09], [4.0, 17.24, 21.75], [1.71, 16.7, 21.96], [5.29, 10.33, 22.15], [6.15, 13.71, 22.34], [0.86, 10.53, 22.34], [2.95, 11.43, 22.52], [0.01, 15.22, 22.4], [6.59, 0.05, 22.74], [0.55, 12.69, 22.96], [2.62, 13.58, 23.08], [4.01, 10.4, 23.2], [4.88, 13.76, 23.41], [5.09, 16.39, 23.52], [2.77, 15.74, 23.71], [0.85, 9.47, 24.27], [4.38, 10.88, 24.71], [2.81, 13.43, 25.38], [5.02, 12.96, 25.62], [4.74, 15.42, 25.96], [0.58, 9.94, 25.79], [2.42, 15.66, 25.79], [0.24, 16.55, 25.2], [6.64, 11.44, 26.02], [0.28, 14.19, 26.41], [2.68, 17.76, 26.35], [4.19, 9.81, 26.74], [6.28, 15.68, 26.41], [2.04, 10.18, 26.48], [1.72, 12.41, 26.99], [4.01, 11.96, 27.53], [0.22, 16.52, 27.67], [2.86, 10.05, 40.95], [0.71, 8.08, 40.48], [6.21, 10.76, 40.33], [1.58, 12.53, 39.06], [0.63, 15.24, 38.38], [1.69, 8.99, 37.99], [6.33, 10.53, 36.69], [0.65, 13.26, 36.29], [2.97, 11.53, 35.84], [1.67, 8.62, 34.52], [0.65, 11.36, 34.05], [1.68, 14.12, 33.69], [2.99, 11.17, 32.3], [0.67, 9.39, 31.95], [6.37, 12.11, 31.21], [1.76, 13.85, 30.03], [0.72, 7.3, 29.63], [1.58, 10.45, 29.56], [6.22, 14.52, 40.95], [4.06, 12.55, 40.48], [2.86, 15.22, 40.33], [4.93, 17.0, 39.06], [3.98, 1.83, 38.38], [5.04, 13.46, 37.99], [2.98, 15.0, 36.69], [4.0, 17.73, 36.29], [6.32, 16.0, 35.84], [5.02, 13.09, 34.52], [3.99, 15.85, 34.05], [5.04, 0.68, 33.73], [6.32, 15.61, 32.28], [3.99, 13.89, 31.97], [3.03, 16.6, 31.2], [5.12, 0.54, 30.17], [4.01, 12.1, 29.47], [4.83, 14.86, 29.46], [2.86, 1.11, 40.95], [0.71, 17.02, 40.48], [6.21, 1.82, 40.33], [1.58, 3.6, 39.06], [0.63, 6.3, 38.38], [1.69, 0.05, 37.99], [6.33, 1.59, 36.69], [0.65, 4.32, 36.29], [2.97, 2.59, 35.84], [1.67, 17.56, 34.52], [0.65, 2.43, 34.14], [1.69, 5.17, 33.7], [2.97, 2.26, 32.5], [0.63, 0.51, 32.04], [6.38, 3.21, 31.51], [1.72, 4.77, 30.25], [0.51, 16.65, 29.63], [1.72, 1.32, 29.53], [6.22, 5.58, 40.95], [4.06, 3.61, 40.48], [2.86, 6.29, 40.33], [4.93, 8.07, 39.06], [3.98, 10.77, 38.38], [5.04, 4.52, 37.99], [2.98, 6.06, 36.69], [4.0, 8.79, 36.29], [6.32, 7.06, 35.84], [5.02, 4.15, 34.52], [4.02, 6.91, 34.09], [5.04, 9.64, 33.67], [6.36, 6.7, 32.34], [4.06, 5.0, 31.99], [3.04, 7.69, 31.37], [5.1, 9.22, 29.97], [3.88, 3.12, 30.04], [5.16, 5.48, 29.24]], "largest_force_eV_per_A": 0.014}, "notes_on_the_results": {"warnings": ["The joined cell has rearranged, moving an atom of O in Y₂SiO₅ by 1.4 Å, and another search could end elsewhere."]}, "run_times": ["structure search with the learned potential PET-MAD and D3 (264 atoms): 558 s on 16 vCPUs (Intel Xeon).", "r²SCAN+rVV10 potentials and edges of a bulk crystal in our DFT code (32 atoms): 22 s on 16 vCPUs (Intel Xeon).", "HSE06 band edges of a bulk crystal in our DFT code (32 atoms): 7 s on 60 vCPUs (AMD EPYC).", "r²SCAN+rVV10 relaxation of a slab in our DFT code, 4 runs (72 to 264 atoms): 193 to 3,921 s each on 16 vCPUs (Intel Xeon).", "r²SCAN+rVV10 single point of a slab in our DFT code (264 atoms): 559 s on 60 vCPUs (AMD EPYC).", "r²SCAN+rVV10 single point of a slab in our DFT code, 2 runs (72 to 192 atoms): 83 to 307 s each on 16 vCPUs (Intel Xeon)."]}